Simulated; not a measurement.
{"formula": "La2Pt9Zn", "space_group": "Cmmm", "property": "Bader charges", "method": {"name": "r²SCAN, with Bader's analysis of the density", "program": "our DFT code", "known_error": "In our tests on over 100 crystals, our DFT code's and VASP's mean charges of an element differed by 0.01 e in the median, and by about 0.3 e at most, in perchlorates, where our DFT code's match a calculation with all the electrons."}, "notes": ["Sites are numbered by element in the order of the structure's list, and are given only where an element's atoms differ by 0.05 e or more.", "A Bader charge is not an oxidation state: in a salt it's usually smaller, and in an alloy it also counts how the atoms share the space.", "Our own script averages the atoms' charges, and gives any maximum of the density on a bond between two like atoms of a non-metal or metalloid to those atoms.", "Electrons between the atoms, as in an electride, count as an atom's unless the density has a maximum there.", "The values leave out spin–orbit coupling."], "structure": {"cell": {"a": 5.464, "b": 9.195, "c": 8.85}, "sites": [["La", "4k", 0, 0, 0.2393], ["Pt", "2b", 0.5, 0, 0], ["Pt", "4e", 0.25, 0.25, 0], ["Pt", "4f", 0.25, 0.25, 0.5], ["Pt", "8n", 0, 0.3338, 0.2541], ["Zn", "2c", 0.5, 0, 0.5]], "relaxed_in": "r²SCAN", "starting_structure": "a guess, made by putting other elements into another crystal's structure, and relaxing or resizing it with learned potentials"}, "values": {"mean_charges_e": {"La": 1.77, "Pt": -0.46, "Zn": 0.59}, "charges_of_unlike_sites_e": {"Pt1": -0.36, "Pt2": -0.39, "Pt3": -0.49, "Pt4": -0.5}, "mean_basin_volumes_Å3": {"La": 20.0, "Pt": 18.9, "Zn": 12.0}}, "ground_state": {"method": "r²SCAN", "program": "our DFT code", "energy_above_hull_meV_per_atom": 0, "magnetic_order": "none"}, "run_times": {"this_property": ["Our DFT code, r²SCAN single point with Bader charges (12 atoms, 384 k-points): 83 s on 4 vCPUs (Intel Xeon)."]}}